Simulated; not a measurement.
{"material": "P4₂/mnm NiF₂(110) on F-43m AlSb(110)", "family": "junctions of semiconductors and insulators", "design": {"substrate": "AlSb", "film": "NiF2", "fit": 1}, "method": "One abrupt interface between two stoichiometric slabs in vacuum, at 0 K, with the film strained to the substrate. Indices are on the axes of each space group's standard setting. Each crystal was relaxed beforehand in r²SCAN+rVV10 in VASP. The learned potential PET-MAD ranked its faces and endings, and with D3 chose the arrangement, and but for magnetic metals and some other magnets set the film's thinning and inner displacements and each slab's far face, which DFT holds as they are. r²SCAN+rVV10 in our DFT code (PAW, 480 eV, dipole correction) relaxed up to 6 Å on each side of the interface, and the same atoms of each slab alone, for up to three pairs of endings. The values are those of the pair with the highest work of separation less the cost of its two cuts, which is the potential's less what the bare slabs gain in DFT. Band edges are those of the unstrained bulk crystals in HSE06, plus any spin–orbit shift from r²SCAN in VASP, lined up by the atoms' potentials in each slab's middle, and followed to the interface along any field there.", "check_against_measurements": {"summary": "The valence offsets were compared with published measurements on 103 pairs, whatever face was measured, and the conduction offsets on 40, many of them derived from measured gaps. They were 0.91 and 0.93 eV off (root mean square). Half of the valence offsets were within 0.38 eV, but 19 missed by over 1 eV, and the worst by 3.9 eV. Sorted afterwards, those with a face that is said to be made neutral by a partly filled plane, or with a warning of a field, did no better than predicting no change, and those with a gap of over 6 eV were about 1.2 eV off. The work and the dipole are unchecked. About a fifth of the library was added after this comparison: most of its magnets, ordered alloys and semimetals, every crystal of over 24 atoms, and those with Pr, Nd or a noble gas.", "properties": {"valence offset": {"bar": "missed, with a mean error in a change of 0.92 eV, against a bar of 0.35 and 1.76 for predicting no change", "least_change_taken_as_resolved": "0.95 eV"}, "conduction offset": {"bar": "missed, with a mean error in a change of 0.70 eV, against a bar of 0.35 and 1.42 for predicting no change", "least_change_taken_as_resolved": "0.95 eV"}}}, "known_limit": "Our DFT code often warns that a k-mesh, which is shifted off Γ, lacks the crystal's symmetry. For 107 bulk crystals with that warning, the HSE06 gaps were within 0.1 eV of VASP's. Its effect on the slabs is untested.", "warnings": ["HSE06 can miss a magnet's gap by over 1 eV. It makes those of iron(III)'s and chromium(III)'s oxides too wide, and those of manganese(II)'s compounds too narrow.", "Nothing tests how far the two crystals would react in time, or whether this interface could be grown. Other faces, endings or oxygen contents can give very different values."], "substrate": {"formula": "AlSb", "space_group": "F-43m", "lattice_lengths_A": [6.165, 6.165, 6.165], "face": "(110)", "cells_in_the_ending": 1, "outer_planes_before_relaxing": "AlSb, AlSb at 2.2 Å", "on_the_relaxed_bare_face": "each element's outermost atom lies at a depth of 0.0 Å for Sb and 0.8 Å for Al", "hse06_gap_eV": 1.55, "r2scan_rvv10_gap_without_spin_orbit_coupling_eV": 1.45, "spin_orbit_coupling_included": true, "bare_ionisation_energy_eV": 5.07, "bare_electron_affinity_eV": 3.52}, "film": {"formula": "NiF2", "space_group": "P4_2/mnm", "lattice_lengths_A": [4.618, 4.618, 3.058], "face": "(110)", "cells_in_the_ending": 1, "outer_planes_before_relaxing": "F, Ni₂F₂ at 1.3 Å, F at 2.6 Å", "on_the_relaxed_bare_face": "each element's outermost atom lies at a depth of 0.0 Å for F and 1.2 Å for Ni", "space_group_note": "The group is that without the spins. The cell was relaxed in a magnetic order of lower symmetry.", "note": "The lattice lengths are the unstrained crystal's, and the bare levels the strained film's.", "hse06_gap_eV": 5.99, "r2scan_rvv10_gap_without_spin_orbit_coupling_eV": 3.04, "spin_orbit_coupling_included": false, "bare_ionisation_energy_eV": 9.36, "bare_electron_affinity_eV": 3.37}, "fit": "4 cells of NiF₂(110) on 3 of AlSb(110), with [001] along [001], in 80.6 Å² and 210 atoms; the film is strained by +0.8% and +0.1% in the plane and −0.1% along its normal", "values": {"valence_offset_eV": -3.74, "conduction_offset_eV": 0.69, "work_of_separation_J_per_m2": 0.6, "shortest_distance_across_A": 1.83, "interface_dipole_eV": 0.55, "alignment": "straddling (type I), with the lower conduction edge in AlSb and the higher valence edge in AlSb"}, "standard_errors": {}, "definitions": {"valence_offset_eV": "The film's valence edge less the substrate's.", "conduction_offset_eV": "The film's conduction edge less the substrate's.", "work_of_separation_J_per_m2": "The energy to part the interface into two relaxed slabs, with the film still strained.", "shortest_distance_across_A": "The shortest distance between an atom of the substrate and one of the film.", "interface_dipole_eV": "How far joining raises the film's levels against the substrate's, from where a common vacuum level puts them."}, "search": ["the learned potential PET-MAD, with D3's dispersion, relaxed 32 placings, and has a work of separation of 0.37 J/m² for this one", "AlSb ends, before relaxing and in one cell of its face, in AlSb, AlSb at 2.2 Å", "NiF₂ ends, before relaxing and in one cell of its face, in F, Ni₂F₂ at 1.3 Å, F at 2.6 Å", "the potential has no spin, and was given Mg in place of Ni"], "other_endings": [], "bonding": "shortest distance across 1.83 Å (F–Al, the film's atom first); contacts within 1.17 times their covalent radii and 0.7 Å of both atoms' shortest: F–Al 2.5 per nm² at 1.83 Å, Ni–Sb 1.2 per nm² at 2.78 Å", "magnetism": ["bulk NiF₂ is antiferromagnetic, with 1.7 µB on Ni, which came lowest from 7 collinear starts in VASP's r²SCAN before it was relaxed, by 14 meV for each magnetic atom; longer and non-collinear orders weren't tried, and the real crystal's may differ", "in our DFT code's spheres, which differ from VASP's, its magnetic atoms nearest the interface have 1.6 to 1.7 µB on Ni, against 1.7 µB on Ni at the bare face; inside the slab they have 1.7 µB on Ni", "NiF₂'s cells are counted as magnetic ones, and its slab's moments needn't cancel", "with spins started as in the bulk, the joined cell has 0.0 µB, and its parts 0.0"], "moments_of_the_structures_atoms_bohr_magnetons": [0.0, 0.0, 0.0, 0.0, 0.0, 0.0, 0.0, 0.0, 0.0, 0.0, 0.0, 0.0, 0.0, 0.0, 0.0, 0.0, 0.0, 0.01, 0.0, 0.01, 0.0, 0.02, 0.0, 0.0, 0.0, 0.0, 0.0, 0.0, 0.0, 0.0, 0.0, 0.0, 0.0, 0.0, 0.0, 0.0, 0.0, 0.0, 0.0, 0.01, 0.01, 0.01, 0.0, 0.06, 0.0, 0.0, 0.0, 0.0, 0.0, 0.0, 0.0, 0.0, 0.0, 0.0, 0.0, 0.0, 0.0, 0.0, 0.0, 0.0, 0.0, 0.0, 0.0, 0.01, 0.0, 0.02, -0.09, 1.67, -1.68, 0.04, 0.04, -0.01, -0.02, 1.7, -1.7, 0.03, 0.03, -0.04, -0.04, 1.7, -1.7, 0.04, 0.04, -0.03, -0.03, 1.7, -1.7, 0.03, 0.03, -0.03, -0.04, 1.7, -1.7, 0.03, 0.04, -0.02, -0.03, 1.62, -1.69, 0.03, 0.03, -0.05, -0.09, 1.67, -1.68, 0.04, 0.04, -0.01, -0.02, 1.7, -1.7, 0.03, 0.03, -0.04, -0.04, 1.7, -1.7, 0.04, 0.04, -0.03, -0.03, 1.7, -1.7, 0.04, 0.03, -0.03, -0.03, 1.7, -1.7, 0.04, 0.03, -0.02, -0.03, 1.64, -1.69, 0.03, 0.03, -0.05, -0.09, 1.67, -1.68, 0.04, 0.04, -0.01, -0.02, 1.7, -1.7, 0.03, 0.03, -0.04, -0.04, 1.7, -1.7, 0.04, 0.04, -0.03, -0.03, 1.7, -1.7, 0.03, 0.03, -0.03, -0.04, 1.69, -1.7, 0.04, 0.04, -0.04, -0.05, 1.62, -1.68, 0.03, 0.03, -0.09, -0.09, 1.67, -1.68, 0.04, 0.04, -0.01, -0.02, 1.7, -1.7, 0.03, 0.03, -0.04, -0.04, 1.7, -1.7, 0.04, 0.04, -0.03, -0.03, 1.7, -1.7, 0.04, 0.03, -0.03, -0.03, 1.69, -1.7, 0.04, 0.04, -0.05, -0.05, 1.61, -1.68, 0.03, 0.03, -0.09], "structure": {"cell_A": [[0.0, 6.165, 0.0], [-13.078, 0.0, 0.0], [0.0, 0.0, 56.0]], "symbols": "Al Sb Al Sb Al Sb Al Sb Al Sb Al Sb Al Sb Al Sb Al Sb Al Sb Al Sb Al Sb Al Sb Al Sb Al Sb Al Sb Al Sb Al Sb Al Sb Al Sb Al Sb Al Sb Al Sb Al Sb Al Sb Al Sb Al Sb Al Sb Al Sb Al Sb Al Sb Al Sb Al Sb F Ni Ni F F F F Ni Ni F F F F Ni Ni F F F F Ni Ni F F F F Ni Ni F F F F Ni Ni F F F F Ni Ni F F F F Ni Ni F F F F Ni Ni F F F F Ni Ni F F F F Ni Ni F F F F Ni Ni F F F F Ni Ni F F F F Ni Ni F F F F Ni Ni F F F F Ni Ni F F F F Ni Ni F F F F Ni Ni F F F F Ni Ni F F F F Ni Ni F F F F Ni Ni F F F F Ni Ni F F F F Ni Ni F F F F Ni Ni F F F", "substrate_atoms": 66, "positions_from_the_learned_potential_A": [[-8.73, 0.49, 7.42], [-6.54, 1.73, 6.61], [-6.54, 3.06, 8.94], [-8.72, 4.61, 9.08], [-8.72, 0.02, 11.24], [-6.54, 1.57, 11.19], [-6.54, 3.08, 13.39], [-8.72, 4.62, 13.39], [-8.72, 0.0, 15.57], [-6.54, 1.54, 15.57], [-6.54, 3.08, 17.75], [-8.72, 4.62, 17.75], [-8.72, 0.0, 19.93], [-6.54, 1.54, 19.93], [-6.54, 3.08, 22.11], [-8.72, 4.62, 22.11], [-8.71, 0.08, 24.21], [-6.46, 1.51, 24.23], [-6.45, 3.07, 26.39], [-8.71, 4.44, 26.13], [-8.71, 0.34, 27.63], [-6.76, 1.71, 28.57], [-4.37, 0.49, 7.42], [-2.18, 1.73, 6.61], [-2.18, 3.06, 8.94], [-4.36, 4.61, 9.08], [-4.36, 0.02, 11.24], [-2.18, 1.57, 11.19], [-2.18, 3.08, 13.39], [-4.36, 4.62, 13.39], [-4.36, 0.0, 15.57], [-2.18, 1.54, 15.57], [-2.18, 3.08, 17.75], [-4.36, 4.62, 17.75], [-4.36, 0.0, 19.93], [-2.18, 1.54, 19.93], [-2.18, 3.08, 22.11], [-4.36, 4.62, 22.11], [-4.29, 6.11, 24.37], [-2.17, 1.6, 24.37], [-2.17, 3.02, 26.71], [-4.32, 4.65, 26.63], [-4.54, 0.29, 28.68], [-2.16, 1.59, 28.98], [-0.01, 0.49, 7.42], [-10.9, 1.73, 6.61], [-10.9, 3.06, 8.94], [-13.08, 4.61, 9.08], [-0.0, 0.02, 11.24], [-10.9, 1.57, 11.19], [-10.9, 3.08, 13.39], [-13.08, 4.62, 13.39], [0.0, 0.0, 15.57], [-10.9, 1.54, 15.57], [-10.9, 3.08, 17.75], [0.0, 4.62, 17.75], [-13.08, 0.0, 19.93], [-10.9, 1.54, 19.93], [-10.9, 3.08, 22.11], [-13.08, 4.62, 22.11], [-0.06, 6.11, 24.36], [-10.96, 1.51, 24.23], [-10.97, 3.07, 26.39], [-0.02, 4.65, 26.63], [-12.86, 0.28, 28.68], [-10.65, 1.71, 28.56], [-8.68, 5.84, 49.39], [-5.42, 5.84, 48.01], [-8.68, 1.22, 48.26], [-6.64, 1.22, 48.22], [-4.19, 1.22, 48.22], [-8.68, 5.84, 46.86], [-5.41, 5.84, 46.11], [-8.69, 5.84, 44.9], [-5.42, 1.22, 44.82], [-3.44, 1.22, 44.86], [-7.39, 1.22, 44.86], [-5.41, 5.84, 43.58], [-8.68, 5.84, 42.89], [-5.41, 5.84, 41.6], [-8.68, 1.22, 41.6], [-6.7, 1.22, 41.61], [-4.13, 1.22, 41.6], [-8.68, 5.84, 40.32], [-5.42, 5.84, 39.62], [-8.68, 5.84, 38.34], [-5.41, 1.22, 38.34], [-3.43, 1.22, 38.34], [-7.4, 1.22, 38.34], [-5.41, 5.84, 37.06], [-8.68, 5.84, 36.36], [-5.42, 5.84, 35.08], [-8.69, 1.23, 35.1], [-6.72, 1.22, 35.05], [-4.14, 1.22, 35.04], [-8.69, 5.82, 33.82], [-5.49, 5.82, 33.03], [-8.69, 5.83, 31.92], [-5.38, 1.27, 31.88], [-3.42, 1.16, 32.03], [-7.41, 1.18, 31.79], [-5.02, 5.82, 30.39], [-2.14, 5.84, 49.39], [-11.96, 5.84, 48.01], [-2.15, 1.22, 48.26], [-0.11, 1.22, 48.22], [-10.72, 1.22, 48.22], [-2.14, 5.84, 46.86], [-11.95, 5.84, 46.11], [-2.15, 5.84, 44.9], [-11.95, 1.22, 44.82], [-9.98, 1.22, 44.86], [-0.85, 1.22, 44.86], [-11.95, 5.84, 43.58], [-2.15, 5.84, 42.89], [-11.95, 5.84, 41.6], [-2.14, 1.22, 41.6], [-0.16, 1.22, 41.61], [-10.67, 1.22, 41.6], [-2.14, 5.84, 40.32], [-11.95, 5.84, 39.62], [-2.14, 5.84, 38.34], [-11.95, 1.22, 38.34], [-9.97, 1.22, 38.34], [-0.86, 1.22, 38.34], [-11.95, 5.84, 37.06], [-2.15, 5.84, 36.36], [-11.95, 5.84, 35.08], [-2.15, 1.23, 35.11], [-0.15, 1.22, 35.04], [-10.66, 1.21, 35.05], [-2.15, 5.82, 33.91], [-11.88, 5.82, 33.03], [-2.15, 5.85, 32.02], [-11.99, 1.27, 31.88], [-9.96, 1.18, 31.78], [-0.88, 1.16, 32.03], [-12.37, 5.82, 30.38], [-8.68, 2.76, 49.39], [-5.42, 2.76, 48.01], [-8.68, 4.3, 48.26], [-6.64, 4.3, 48.22], [-4.19, 4.3, 48.22], [-8.68, 2.76, 46.86], [-5.41, 2.76, 46.11], [-8.69, 2.76, 44.9], [-5.42, 4.3, 44.82], [-3.44, 4.3, 44.86], [-7.39, 4.3, 44.86], [-5.41, 2.76, 43.58], [-8.68, 2.76, 42.89], [-5.41, 2.76, 41.6], [-8.68, 4.3, 41.6], [-6.7, 4.3, 41.61], [-4.13, 4.3, 41.6], [-8.68, 2.76, 40.32], [-5.42, 2.76, 39.62], [-8.68, 2.76, 38.34], [-5.41, 4.3, 38.34], [-3.43, 4.3, 38.34], [-7.4, 4.3, 38.34], [-5.41, 2.76, 37.06], [-8.68, 2.76, 36.36], [-5.42, 2.77, 35.11], [-8.69, 4.29, 35.12], [-6.72, 4.31, 35.09], [-4.14, 4.31, 35.07], [-8.69, 2.79, 33.73], [-5.52, 2.81, 33.15], [-8.69, 2.75, 31.76], [-5.36, 4.28, 31.77], [-3.38, 4.34, 31.84], [-7.42, 4.34, 31.59], [-5.12, 2.75, 30.71], [-2.14, 2.76, 49.39], [-11.96, 2.76, 48.01], [-2.15, 4.3, 48.26], [-0.11, 4.3, 48.22], [-10.72, 4.3, 48.22], [-2.14, 2.76, 46.86], [-11.95, 2.76, 46.11], [-2.15, 2.76, 44.9], [-11.95, 4.3, 44.82], [-9.98, 4.3, 44.86], [-0.85, 4.3, 44.86], [-11.95, 2.76, 43.58], [-2.15, 2.76, 42.89], [-11.95, 2.76, 41.6], [-2.14, 4.3, 41.6], [-0.16, 4.3, 41.61], [-10.67, 4.3, 41.6], [-2.14, 2.76, 40.32], [-11.95, 2.76, 39.62], [-2.14, 2.76, 38.34], [-11.95, 4.3, 38.34], [-9.97, 4.3, 38.34], [-0.86, 4.3, 38.34], [-11.95, 2.76, 37.06], [-2.15, 2.76, 36.36], [-11.95, 2.77, 35.11], [-2.15, 4.29, 35.13], [-0.16, 4.31, 35.06], [-10.65, 4.31, 35.09], [-2.15, 2.78, 33.81], [-11.85, 2.8, 33.15], [-2.15, 2.73, 31.81], [-12.02, 4.28, 31.77], [-9.96, 4.34, 31.58], [-0.92, 4.34, 31.86], [-12.28, 2.75, 30.71]], "relaxed_positions_A": [[-8.73, 0.49, 7.42], [-6.54, 1.73, 6.61], [-6.54, 3.06, 8.94], [-8.72, 4.61, 9.08], [-8.72, 0.02, 11.24], [-6.54, 1.57, 11.19], [-6.54, 3.08, 13.39], [-8.72, 4.62, 13.39], [-8.72, 0.0, 15.57], [-6.54, 1.54, 15.57], [-6.54, 3.08, 17.75], [-8.72, 4.62, 17.75], [-8.72, 0.0, 19.93], [-6.54, 1.54, 19.93], [-6.54, 3.08, 22.11], [-8.72, 4.62, 22.11], [-8.72, 0.09, 24.2], [-6.47, 1.52, 24.25], [-6.48, 3.1, 26.39], [-8.72, 4.49, 26.17], [-8.72, 0.33, 27.77], [-6.77, 1.78, 28.62], [-4.37, 0.49, 7.42], [-2.18, 1.73, 6.61], [-2.18, 3.06, 8.94], [-4.36, 4.61, 9.08], [-4.36, 0.02, 11.24], [-2.18, 1.57, 11.19], [-2.18, 3.08, 13.39], [-4.36, 4.62, 13.39], [-4.36, 0.0, 15.57], [-2.18, 1.54, 15.57], [-2.18, 3.08, 17.75], [-4.36, 4.62, 17.75], [-4.36, 0.0, 19.93], [-2.18, 1.54, 19.93], [-2.18, 3.08, 22.11], [-4.36, 4.62, 22.11], [-4.29, 6.13, 24.36], [-2.18, 1.61, 24.4], [-2.18, 3.07, 26.72], [-4.33, 4.68, 26.65], [-4.57, 0.3, 28.7], [-2.17, 1.61, 29.06], [-0.01, 0.49, 7.42], [-10.9, 1.73, 6.61], [-10.9, 3.06, 8.94], [-13.08, 4.61, 9.08], [-0.0, 0.02, 11.24], [-10.9, 1.57, 11.19], [-10.9, 3.08, 13.39], [-13.08, 4.62, 13.39], [0.0, 0.0, 15.57], [-10.9, 1.54, 15.57], [-10.9, 3.08, 17.75], [0.0, 4.62, 17.75], [-13.08, 0.0, 19.93], [-10.9, 1.54, 19.93], [-10.9, 3.08, 22.11], [-13.08, 4.62, 22.11], [-0.07, 6.14, 24.35], [-10.97, 1.52, 24.25], [-10.96, 3.1, 26.38], [-0.02, 4.68, 26.65], [-12.85, 0.3, 28.69], [-10.66, 1.78, 28.61], [-8.69, 5.83, 49.33], [-5.42, 5.83, 47.96], [-8.69, 1.21, 48.2], [-6.65, 1.21, 48.16], [-4.19, 1.21, 48.16], [-8.69, 5.83, 46.8], [-5.42, 5.83, 46.05], [-8.69, 5.83, 44.84], [-5.42, 1.21, 44.76], [-3.45, 1.21, 44.81], [-7.4, 1.21, 44.81], [-5.42, 5.83, 43.53], [-8.69, 5.83, 42.83], [-5.42, 5.83, 41.55], [-8.69, 1.21, 41.55], [-6.71, 1.2, 41.55], [-4.13, 1.21, 41.55], [-8.69, 5.83, 40.26], [-5.42, 5.83, 39.57], [-8.69, 5.83, 38.28], [-5.42, 1.21, 38.28], [-3.44, 1.2, 38.28], [-7.4, 1.21, 38.28], [-5.42, 5.83, 37.0], [-8.69, 5.83, 36.3], [-5.43, 5.83, 35.01], [-8.69, 1.22, 35.0], [-6.72, 1.2, 35.03], [-4.14, 1.2, 35.01], [-8.69, 5.81, 33.73], [-5.52, 5.8, 33.0], [-8.69, 5.8, 31.77], [-5.39, 1.23, 31.8], [-3.44, 1.15, 32.0], [-7.41, 1.16, 31.75], [-5.05, 5.79, 30.33], [-2.15, 5.83, 49.33], [-11.96, 5.83, 47.96], [-2.15, 1.21, 48.2], [-0.11, 1.21, 48.16], [-10.73, 1.21, 48.16], [-2.15, 5.83, 46.8], [-11.96, 5.83, 46.05], [-2.15, 5.83, 44.84], [-11.96, 1.21, 44.76], [-9.98, 1.21, 44.81], [-0.86, 1.21, 44.81], [-11.96, 5.83, 43.53], [-2.15, 5.83, 42.83], [-11.96, 5.83, 41.55], [-2.15, 1.21, 41.55], [-0.17, 1.2, 41.55], [-10.67, 1.21, 41.55], [-2.15, 5.83, 40.26], [-11.96, 5.83, 39.57], [-2.15, 5.83, 38.28], [-11.96, 1.21, 38.28], [-9.98, 1.2, 38.28], [-0.86, 1.21, 38.28], [-11.96, 5.83, 37.0], [-2.15, 5.83, 36.3], [-11.95, 5.83, 35.01], [-2.15, 1.22, 35.01], [-0.16, 1.2, 35.01], [-10.67, 1.2, 35.03], [-2.15, 5.8, 33.79], [-11.87, 5.81, 33.0], [-2.15, 5.83, 31.85], [-11.99, 1.23, 31.79], [-9.97, 1.16, 31.73], [-0.87, 1.15, 32.0], [-12.35, 5.79, 30.32], [-8.69, 2.75, 49.33], [-5.42, 2.75, 47.96], [-8.69, 4.29, 48.2], [-6.65, 4.29, 48.16], [-4.19, 4.29, 48.16], [-8.69, 2.75, 46.8], [-5.42, 2.75, 46.05], [-8.69, 2.75, 44.84], [-5.42, 4.29, 44.76], [-3.45, 4.29, 44.81], [-7.4, 4.29, 44.81], [-5.42, 2.75, 43.53], [-8.69, 2.75, 42.83], [-5.42, 2.75, 41.55], [-8.69, 4.29, 41.55], [-6.71, 4.29, 41.55], [-4.13, 4.29, 41.55], [-8.69, 2.75, 40.26], [-5.42, 2.75, 39.57], [-8.69, 2.75, 38.28], [-5.42, 4.29, 38.28], [-3.44, 4.29, 38.28], [-7.4, 4.29, 38.28], [-5.42, 2.75, 37.0], [-8.69, 2.75, 36.3], [-5.43, 2.75, 35.03], [-8.69, 4.28, 35.01], [-6.72, 4.29, 35.04], [-4.15, 4.29, 35.01], [-8.69, 2.76, 33.68], [-5.53, 2.76, 33.08], [-8.69, 2.71, 31.62], [-5.37, 4.26, 31.74], [-3.39, 4.31, 31.76], [-7.41, 4.29, 31.55], [-5.09, 2.74, 30.62], [-2.15, 2.75, 49.33], [-11.96, 2.75, 47.96], [-2.15, 4.29, 48.2], [-0.11, 4.29, 48.16], [-10.73, 4.29, 48.16], [-2.15, 2.75, 46.8], [-11.96, 2.75, 46.05], [-2.15, 2.75, 44.84], [-11.96, 4.29, 44.76], [-9.98, 4.29, 44.81], [-0.86, 4.29, 44.81], [-11.96, 2.75, 43.53], [-2.15, 2.75, 42.83], [-11.96, 2.75, 41.55], [-2.15, 4.29, 41.55], [-0.17, 4.29, 41.55], [-10.67, 4.29, 41.55], [-2.15, 2.75, 40.26], [-11.96, 2.75, 39.57], [-2.15, 2.75, 38.28], [-11.96, 4.29, 38.28], [-9.98, 4.29, 38.28], [-0.86, 4.29, 38.28], [-11.96, 2.75, 37.0], [-2.15, 2.75, 36.3], [-11.95, 2.75, 35.03], [-2.15, 4.27, 35.03], [-0.16, 4.29, 35.01], [-10.67, 4.3, 35.05], [-2.15, 2.77, 33.73], [-11.85, 2.76, 33.08], [-2.15, 2.68, 31.62], [-12.01, 4.26, 31.74], [-9.97, 4.29, 31.54], [-0.91, 4.31, 31.76], [-12.31, 2.75, 30.63]], "largest_force_eV_per_A": 0.06}, "run_times": ["structure search with the learned potential PET-MAD and D3 (210 atoms): 617 s on 16 vCPUs (AMD EPYC).", "r²SCAN+rVV10 potentials and edges of a bulk crystal in our DFT code, 2 runs (2 to 6 atoms): 6 to 8 s each on 16 vCPUs (AMD EPYC).", "HSE06 band edges of a bulk crystal in our DFT code, 2 runs (2 to 6 atoms): 15 to 16 s each on 16 vCPUs (AMD EPYC, Intel Xeon).", "r²SCAN+rVV10 relaxation of a slab in our DFT code (210 atoms): 2,863 s on 60 vCPUs (Intel Xeon).", "r²SCAN+rVV10 single point of a slab in our DFT code (210 atoms): 464 s on 60 vCPUs (Intel Xeon).", "r²SCAN+rVV10 relaxation of a slab in our DFT code, 2 runs (66 to 144 atoms): 50 to 892 s each on 16 vCPUs (Intel Xeon).", "r²SCAN+rVV10 single point of a slab in our DFT code, 2 runs (66 to 144 atoms): 71 to 311 s each on 16 vCPUs (AMD EPYC, Intel Xeon)."]}